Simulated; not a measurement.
{"formula": "Y3Pt7Ag2", "space_group": "R-3m", "property": "Bader charges", "method": {"name": "r²SCAN, with Bader's analysis of the density", "program": "our DFT code", "known_error": "In our tests on over 100 crystals, our DFT code's and VASP's mean charges of an element differed by 0.01 e in the median, and by about 0.3 e at most, in perchlorates, where our DFT code's match a calculation with all the electrons."}, "notes": ["Sites are numbered by element in the order of the structure's list, and are given only where an element's atoms differ by 0.05 e or more.", "A Bader charge is not an oxidation state: in a salt it's usually smaller, and in an alloy it also counts how the atoms share the space.", "Our own script averages the atoms' charges, and gives any maximum of the density on a bond between two like atoms of a non-metal or metalloid to those atoms.", "Electrons between the atoms, as in an electride, count as an atom's unless the density has a maximum there.", "The values leave out spin–orbit coupling."], "structure": {"cell": {"a": 5.427, "c": 26.4}, "sites": [["Y", "3a", 0, 0, 0], ["Y", "6c", 0, 0, 0.1389], ["Pt", "3b", 0, 0, 0.5], ["Pt", "18h", 0.1641, 0.8359, 0.247], ["Ag", "6c", 0, 0, 0.3339]], "relaxed_in": "r²SCAN", "starting_structure": "a guess, made by putting other elements into a known structure and scaling its cell"}, "values": {"mean_charges_e": {"Y": 1.83, "Pt": -0.74, "Ag": -0.14}, "charges_of_unlike_sites_e": {"Pt1": -0.64, "Pt2": -0.76}, "mean_basin_volumes_Å3": {"Y": 15.2, "Pt": 20.5, "Ag": 17.5}}, "ground_state": {"method": "r²SCAN", "program": "our DFT code", "energy_above_hull_meV_per_atom": 103, "magnetic_order": "none"}, "run_times": {"this_property": ["Our DFT code, r²SCAN single point with Bader charges (12 atoms, 500 k-points): 21 s on 4 vCPUs (AMD EPYC)."]}}